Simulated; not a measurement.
{"material": "Cmc2₁ K₂S₃(110) on P2₁/m V₂O₅(001)", "family": "junctions of semiconductors and insulators", "design": {"substrate": "V2O5", "film": "K2S3", "fit": 1}, "method": "One abrupt interface between two stoichiometric slabs in vacuum, at 0 K, with the film strained to the substrate. Indices are on the axes of each space group's standard setting. Each crystal was relaxed beforehand in r²SCAN+rVV10 in VASP. The learned potential PET-MAD ranked its faces and endings, and with D3 chose the arrangement, and but for magnetic metals and some other magnets set the film's thinning and inner displacements and each slab's far face, which DFT holds as they are. r²SCAN+rVV10 in our DFT code (PAW, 480 eV, dipole correction) relaxed up to 6 Å on each side of the interface, and the same atoms of each slab alone, for up to three pairs of endings. The values are those of the pair with the highest work of separation less the cost of its two cuts, which is the potential's less what the bare slabs gain in DFT. Band edges are those of the unstrained bulk crystals in HSE06, plus any spin–orbit shift from r²SCAN in VASP, lined up by the atoms' potentials in each slab's middle, and followed to the interface along any field there.", "check_against_measurements": {"summary": "The valence offsets were compared with published measurements on 103 pairs, whatever face was measured, and the conduction offsets on 40, many of them derived from measured gaps. They were 0.91 and 0.93 eV off (root mean square). Half of the valence offsets were within 0.38 eV, but 19 missed by over 1 eV, and the worst by 3.9 eV. Sorted afterwards, those with a face that is said to be made neutral by a partly filled plane, or with a warning of a field, did no better than predicting no change, and those with a gap of over 6 eV were about 1.2 eV off. The work and the dipole are unchecked. About a fifth of the library was added after this comparison: most of its magnets, ordered alloys and semimetals, every crystal of over 24 atoms, and those with Pr, Nd or a noble gas.", "properties": {"valence offset": {"bar": "missed, with a mean error in a change of 0.92 eV, against a bar of 0.35 and 1.76 for predicting no change", "least_change_taken_as_resolved": "0.95 eV"}, "conduction offset": {"bar": "missed, with a mean error in a change of 0.70 eV, against a bar of 0.35 and 1.42 for predicting no change", "least_change_taken_as_resolved": "0.95 eV"}}}, "warnings": ["Nothing tests how far the two crystals would react in time, or whether this interface could be grown. Other faces, endings or oxygen contents can give very different values."], "caution": "Some of these results are doubtful; see the notes after them.", "substrate": {"formula": "V2O5", "space_group": "P2_1/m", "lattice_lengths_A": [6.248, 3.549, 6.996], "face": "(001)", "cells_in_the_ending": 1, "outer_planes_before_relaxing": "O, VO at 1.5 Å, O₂ at 2.2 Å, V at 2.8 Å", "on_the_relaxed_bare_face": "each element's outermost atom lies at a depth of 0.0 Å for O and 1.5 Å for V", "hse06_gap_eV": 2.83, "r2scan_rvv10_gap_without_spin_orbit_coupling_eV": 1.75, "spin_orbit_coupling_included": false, "bare_ionisation_energy_eV": 9.77, "bare_electron_affinity_eV": 6.94}, "film": {"formula": "K2S3", "space_group": "Cmc2_1", "lattice_lengths_A": [7.272, 9.871, 7.346], "face": "(110)", "cells_in_the_ending": 1, "outer_planes_before_relaxing": "KS, S at 1.3 Å, KS at 2.0 Å, KS at 3.0 Å", "on_the_relaxed_bare_face": "each element's outermost atom lies at a depth of 0.0 Å for S and 0.1 Å for K", "note": "The lattice lengths are the unstrained crystal's, and the bare levels the strained film's.", "hse06_gap_eV": 2.37, "r2scan_rvv10_gap_without_spin_orbit_coupling_eV": 1.57, "spin_orbit_coupling_included": false, "bare_ionisation_energy_eV": 4.36, "bare_electron_affinity_eV": 1.99}, "fit": "1 cell of K₂S₃(110) on 2 of V₂O₅(001), with [1-10] along [100], in 44.4 Å² and 124 atoms; the film is strained by +1.9% and −3.4% in the plane and +0.3% along its normal", "values": {"valence_offset_eV": 1.95, "conduction_offset_eV": 1.49, "work_of_separation_J_per_m2": 0.7, "shortest_distance_across_A": 2.77, "interface_dipole_eV": -3.45, "alignment": "staggered (type II), with the lower conduction edge in V₂O₅ and the higher valence edge in K₂S₃"}, "standard_errors": {"valence_offset_eV": 0.2, "conduction_offset_eV": 0.2, "interface_dipole_eV": 0.2}, "definitions": {"valence_offset_eV": "The film's valence edge less the substrate's.", "conduction_offset_eV": "The film's conduction edge less the substrate's.", "work_of_separation_J_per_m2": "The energy to part the interface into two relaxed slabs, with the film still strained.", "shortest_distance_across_A": "The shortest distance between an atom of the substrate and one of the film.", "interface_dipole_eV": "How far joining raises the film's levels against the substrate's, from where a common vacuum level puts them.", "standard_errors": "Rough allowances for tied endings, a field in a slab, charge in r²SCAN's bands or a semimetal's gap on the k-mesh. They aren't statistical, and leave out the method's own error."}, "search": ["the learned potential PET-MAD, with D3's dispersion, relaxed 32 placings, and has a work of separation of 0.84 J/m² for this one", "V₂O₅ ends, before relaxing and in one cell of its face, in O, VO at 1.5 Å, O₂ at 2.2 Å, V at 2.8 Å", "K₂S₃ ends, before relaxing and in one cell of its face, in KS, S at 1.3 Å, KS at 2.0 Å, KS at 3.0 Å"], "other_endings": [], "bonding": "shortest distance across 2.77 Å (K–O, the film's atom first); contacts within 1.17 times their covalent radii and 0.7 Å of both atoms' shortest: K–O 18.0 per nm² at 2.77–2.95 Å, K–V 2.3 per nm² at 3.46 Å", "structure": {"cell_A": [[0.0, 6.248, 0.0], [-7.098, 0.0, 0.0], [0.0, 0.0, 60.48]], "symbols": "O O V O O V O O V O O V O O O O V O O V O O V O O V O O O O V O O V O O V O O V O O O O V O O V O O V O O V O O O O V O O V O O V O O V O O O O V O O V O O V O O V O O K S S K S S K S S K K S S K S S K S S K K S S K S S K S S K K S S K S S K S S K", "substrate_atoms": 84, "positions_from_the_learned_potential_A": [[-0.88, 1.88, 7.72], [-0.89, 5.88, 9.11], [-0.89, 1.48, 9.23], [-2.66, 1.51, 9.84], [-0.89, 3.38, 9.97], [-0.89, 4.91, 10.53], [-2.66, 5.21, 10.99], [-0.89, 0.82, 11.47], [-2.67, 1.13, 11.91], [-2.66, 2.66, 12.44], [-0.89, 4.53, 12.61], [-2.66, 4.57, 13.22], [-2.66, 0.15, 13.34], [-0.89, 1.95, 14.72], [-2.66, 4.15, 14.73], [-0.89, 5.95, 16.1], [-0.89, 1.55, 16.24], [-2.66, 1.56, 16.84], [-0.89, 3.43, 16.99], [-0.89, 4.97, 17.53], [-2.66, 5.29, 18.0], [-0.89, 0.85, 18.44], [-2.66, 1.16, 18.91], [-2.66, 2.71, 19.44], [-0.89, 4.58, 19.6], [-2.66, 4.58, 20.2], [-2.66, 0.19, 20.34], [-0.89, 1.99, 21.71], [-2.66, 4.18, 21.72], [-0.89, 6.03, 23.14], [-0.88, 1.63, 23.22], [-2.66, 1.64, 23.86], [-0.88, 3.5, 24.0], [-0.89, 5.03, 24.53], [-2.66, 5.34, 25.02], [-0.89, 0.98, 25.51], [-2.65, 1.32, 25.84], [-2.68, 2.81, 26.46], [-0.89, 4.7, 26.58], [-2.65, 4.81, 27.19], [-2.67, 0.34, 27.38], [-2.6, 4.3, 28.71], [-4.43, 1.88, 7.72], [-4.44, 5.88, 9.11], [-4.43, 1.48, 9.23], [-6.21, 1.51, 9.84], [-4.44, 3.38, 9.97], [-4.44, 4.91, 10.53], [-6.21, 5.21, 10.99], [-4.44, 0.82, 11.47], [-6.21, 1.13, 11.91], [-6.21, 2.66, 12.44], [-4.44, 4.53, 12.61], [-6.21, 4.57, 13.22], [-6.21, 0.15, 13.34], [-4.44, 1.95, 14.72], [-6.21, 4.15, 14.73], [-4.44, 5.95, 16.1], [-4.44, 1.55, 16.24], [-6.21, 1.56, 16.84], [-4.44, 3.43, 16.99], [-4.44, 4.97, 17.53], [-6.21, 5.29, 18.0], [-4.44, 0.85, 18.44], [-6.21, 1.16, 18.91], [-6.21, 2.71, 19.44], [-4.44, 4.58, 19.6], [-6.21, 4.58, 20.2], [-6.21, 0.19, 20.34], [-4.44, 1.99, 21.71], [-6.21, 4.18, 21.72], [-4.43, 6.02, 23.14], [-4.44, 1.63, 23.22], [-6.21, 1.63, 23.86], [-4.44, 3.5, 24.0], [-4.43, 5.03, 24.53], [-6.21, 5.34, 25.03], [-4.43, 0.97, 25.52], [-6.21, 1.29, 25.85], [-6.19, 2.8, 26.44], [-4.43, 4.68, 26.64], [-6.23, 4.79, 27.17], [-6.2, 0.31, 27.39], [-6.29, 4.23, 28.67], [-2.39, 3.34, 52.67], [-1.79, 0.19, 52.76], [-0.45, 1.24, 51.57], [-4.36, 0.54, 50.92], [-5.02, 3.65, 50.8], [-1.48, 1.91, 49.88], [-0.7, 5.03, 49.74], [-3.87, 4.23, 49.15], [-5.03, 5.6, 48.06], [-6.13, 2.47, 47.83], [-2.59, 1.24, 46.94], [-1.48, 4.33, 46.71], [-0.3, 5.71, 45.67], [-4.22, 4.89, 45.07], [-5.05, 1.74, 44.85], [-1.46, 0.11, 44.06], [-0.67, 3.21, 43.83], [-3.86, 2.39, 43.26], [-5.01, 3.77, 42.2], [-6.14, 0.61, 41.96], [-2.59, 5.64, 41.07], [-1.48, 2.48, 40.84], [-0.3, 3.85, 39.8], [-4.22, 3.04, 39.2], [-5.05, 6.13, 38.98], [-1.46, 4.51, 38.19], [-0.67, 1.36, 37.96], [-3.86, 0.54, 37.39], [-5.01, 1.92, 36.33], [-6.14, 5.01, 36.09], [-2.47, 3.57, 34.91], [-1.58, 0.41, 35.01], [-0.43, 1.46, 33.64], [-4.32, 0.97, 33.36], [-5.2, 4.07, 33.24], [-1.59, 2.02, 32.07], [-0.85, 5.08, 30.8], [-4.18, 4.51, 31.52], [-4.94, 6.14, 30.64], [-4.38, 2.19, 28.73]], "relaxed_positions_A": [[-0.88, 1.88, 7.72], [-0.89, 5.88, 9.11], [-0.89, 1.48, 9.23], [-2.66, 1.51, 9.84], [-0.89, 3.38, 9.97], [-0.89, 4.91, 10.53], [-2.66, 5.21, 10.99], [-0.89, 0.82, 11.47], [-2.67, 1.13, 11.91], [-2.66, 2.66, 12.44], [-0.89, 4.53, 12.61], [-2.66, 4.57, 13.22], [-2.66, 0.15, 13.34], [-0.89, 1.95, 14.72], [-2.66, 4.15, 14.73], [-0.89, 5.95, 16.1], [-0.89, 1.55, 16.24], [-2.66, 1.56, 16.84], [-0.89, 3.43, 16.99], [-0.89, 4.97, 17.53], [-2.66, 5.29, 18.0], [-0.89, 0.85, 18.44], [-2.66, 1.16, 18.91], [-2.66, 2.71, 19.44], [-0.89, 4.58, 19.6], [-2.66, 4.58, 20.2], [-2.66, 0.19, 20.34], [-0.89, 1.99, 21.71], [-2.66, 4.18, 21.72], [-0.89, 6.02, 23.13], [-0.89, 1.64, 23.23], [-2.66, 1.63, 23.85], [-0.89, 3.49, 23.99], [-0.89, 5.03, 24.53], [-2.67, 5.34, 25.03], [-0.89, 0.94, 25.48], [-2.65, 1.28, 25.86], [-2.68, 2.79, 26.48], [-0.89, 4.69, 26.59], [-2.65, 4.74, 27.2], [-2.67, 0.3, 27.37], [-2.6, 4.27, 28.73], [-4.43, 1.88, 7.72], [-4.44, 5.88, 9.11], [-4.43, 1.48, 9.23], [-6.21, 1.51, 9.84], [-4.44, 3.38, 9.97], [-4.44, 4.91, 10.53], [-6.21, 5.21, 10.99], [-4.44, 0.82, 11.47], [-6.21, 1.13, 11.91], [-6.21, 2.66, 12.44], [-4.44, 4.53, 12.61], [-6.21, 4.57, 13.22], [-6.21, 0.15, 13.34], [-4.44, 1.95, 14.72], [-6.21, 4.15, 14.73], [-4.44, 5.95, 16.1], [-4.44, 1.55, 16.24], [-6.21, 1.56, 16.84], [-4.44, 3.43, 16.99], [-4.44, 4.97, 17.53], [-6.21, 5.29, 18.0], [-4.44, 0.85, 18.44], [-6.21, 1.16, 18.91], [-6.21, 2.71, 19.44], [-4.44, 4.58, 19.6], [-6.21, 4.58, 20.2], [-6.21, 0.19, 20.34], [-4.44, 1.99, 21.71], [-6.21, 4.18, 21.72], [-4.44, 6.02, 23.14], [-4.44, 1.64, 23.23], [-6.21, 1.62, 23.85], [-4.44, 3.5, 24.0], [-4.44, 5.04, 24.53], [-6.21, 5.34, 25.03], [-4.44, 0.94, 25.49], [-6.22, 1.26, 25.87], [-6.19, 2.78, 26.47], [-4.43, 4.67, 26.65], [-6.23, 4.72, 27.19], [-6.2, 0.29, 27.37], [-6.29, 4.21, 28.7], [-2.4, 3.3, 52.67], [-1.8, 0.15, 52.76], [-0.47, 1.2, 51.57], [-4.37, 0.5, 50.92], [-5.03, 3.61, 50.8], [-1.5, 1.87, 49.88], [-0.72, 4.99, 49.74], [-3.88, 4.19, 49.15], [-5.05, 5.56, 48.07], [-6.14, 2.43, 47.83], [-2.6, 1.2, 46.94], [-1.49, 4.29, 46.71], [-0.31, 5.67, 45.67], [-4.23, 4.85, 45.07], [-5.06, 1.7, 44.85], [-1.47, 0.07, 44.06], [-0.68, 3.17, 43.83], [-3.87, 2.35, 43.26], [-5.02, 3.73, 42.2], [-6.15, 0.58, 41.96], [-2.6, 5.6, 41.07], [-1.49, 2.44, 40.84], [-0.31, 3.82, 39.8], [-4.23, 3.0, 39.2], [-5.06, 6.1, 38.98], [-1.47, 4.47, 38.19], [-0.68, 1.32, 37.96], [-3.87, 0.5, 37.39], [-5.02, 1.88, 36.33], [-6.15, 4.97, 36.09], [-2.48, 3.55, 34.98], [-1.56, 0.39, 34.97], [-0.42, 1.51, 33.65], [-4.31, 0.95, 33.39], [-5.17, 4.05, 33.25], [-1.58, 2.07, 32.07], [-0.87, 5.09, 30.75], [-4.21, 4.43, 31.5], [-4.91, 6.1, 30.65], [-4.39, 2.15, 28.72]], "largest_force_eV_per_A": 0.017}, "notes_on_the_results": {"warnings": ["In r²SCAN's narrower gaps the two crystals' bands overlap, so charge that passes between them may make the offsets too small.", "The joined cell has rearranged, moving an atom of K in K₂S₃ by 2.5 Å, and another search could end elsewhere.", "The crystals have begun to react or mix, and the values include that. These atoms have lost at least half of their shortest bonds to their own crystal, and are bonded to the other: 1 K of K₂S₃ (from S to O)."]}, "run_times": ["structure search with the learned potential PET-MAD and D3 (124 atoms): 430 s on 16 vCPUs (AMD EPYC).", "r²SCAN+rVV10 potentials and edges of a bulk crystal in our DFT code, 2 runs (10 to 14 atoms): 6 s each on 16 vCPUs (AMD EPYC).", "HSE06 band edges of a bulk crystal in our DFT code, 2 runs (10 to 14 atoms): 11 to 12 s each on 16 vCPUs (AMD EPYC).", "r²SCAN+rVV10 relaxation of a slab in our DFT code, 3 runs (40 to 124 atoms): 32 to 324 s each on 16 vCPUs (AMD EPYC, Intel Xeon).", "r²SCAN+rVV10 single point of a slab in our DFT code, 3 runs (40 to 124 atoms): 52 to 213 s each on 16 vCPUs (Intel Xeon)."]}